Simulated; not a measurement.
{"material": "amorphous Al₄₈Si₄₂Sr₁₀ oxynitride with 12% N", "family": "silicate, aluminate and oxynitride glasses", "design": {"Al": 48, "Mg": 0, "Sr": 10, "La": 0, "Y": 0, "Sc": 0, "Ta": 0, "Ti": 0, "nitrogen": 12}, "nominal_atomic_percent": {"Al": 18.71, "Si": 16.37, "Sr": 3.9, "O": 53.71, "N": 7.32}, "method": "One small cell of this glass, which a learned potential quenched from the melt. r²SCAN in the DFT code relaxed the atoms without spin, in a cell whose volume the potential had set, and HSE06 was run on the result. A gap lies between a cell's highest filled and lowest empty levels at Γ, so tail and defect states count. The formation energy is from the elements' crystals and O₂ and N₂ molecules, with no correction. The quench is many orders of magnitude faster than any real melt's, and the glass has no hydrogen or pores, so a deposited film may be denser or lighter. This composition may crystallise, unmix or lose nitrogen when it is really melted.", "check_against_measurements": "None of these values has been checked against measurements.", "atoms_in_the_cell": {"Al": 16, "N": 6, "O": 44, "Si": 13, "Sr": 3}, "shows_crystalline_order": false, "formation_energy_ev_per_atom": -2.822, "r2scan_gap_ev": 3.34, "hse06_gap_ev": 4.251, "relaxation": {"converged": true, "steps": 6, "energy_change_ev": -0.084, "largest_force_left_ev_per_angstrom": 0.058}, "structure_from_the_learned_potential": {"cubic_cell_side_angstrom": 10.216, "positions_angstrom": {"Al": [[6.203, 5.343, 3.85], [3.63, 8.684, 5.009], [9.589, 7.68, 8.334], [8.989, 4.29, 4.023], [0.444, 5.524, 6.11], [5.055, 9.107, 9.955], [1.284, 9.669, 9.939], [7.805, 10.169, 8.916], [8.21, 8.113, 3.014], [8.144, 5.939, 0.243], [7.75, 6.834, 5.424], [10.003, 7.479, 1.178], [1.708, 3.695, 3.788], [5.421, 4.529, 9.664], [7.84, 9.345, 6.339], [6.465, 7.352, 8.41]], "N": [[3.915, 4.564, 6.404], [5.761, 2.873, 6.268], [4.375, 3.03, 1.884], [3.19, 2.614, 4.47], [1.782, 4.033, 1.874], [3.334, 1.807, 7.298]], "O": [[7.142, 6.828, 3.72], [8.949, 9.277, 7.802], [9.09, 5.577, 5.322], [9.989, 8.404, 2.642], [10.002, 2.32, 8.669], [5.498, 1.311, 3.435], [5.285, 2.867, 9.117], [0.712, 1.313, 6.451], [0.584, 3.996, 6.902], [10.067, 5.711, 0.376], [5.896, 5.352, 8.125], [6.856, 4.798, 0.408], [4.818, 9.095, 1.473], [1.818, 9.925, 8.317], [0.489, 6.81, 7.304], [9.712, 5.173, 2.709], [9.514, 3.169, 0.922], [2.519, 9.835, 5.76], [8.2, 1.163, 10.096], [8.614, 8.436, 5.014], [7.312, 0.657, 5.165], [8.522, 2.599, 6.502], [4.454, 5.525, 3.884], [2.94, 8.5, 3.411], [4.787, 7.634, 8.991], [2.337, 8.908, 0.86], [7.289, 9.631, 2.912], [5.266, 9.279, 4.813], [3.046, 0.657, 2.585], [6.936, 7.831, 6.759], [0.082, 3.093, 4.159], [6.484, 5.462, 5.661], [1.848, 5.272, 4.828], [0.482, 0.768, 0.524], [6.76, 8.933, 9.458], [2.799, 2.544, 9.903], [7.313, 4.006, 3.517], [0.196, 8.232, 9.824], [3.452, 7.142, 5.84], [7.025, 0.623, 7.486], [8.149, 6.709, 8.86], [3.783, 4.933, 0.012], [4.412, 0.393, 9.379], [8.232, 7.287, 1.332]], "Si": [[6.268, 10.208, 3.986], [7.089, 1.828, 6.379], [2.126, 0.591, 7.007], [3.996, 1.947, 3.076], [3.983, 1.876, 8.959], [3.932, 2.825, 6.028], [10.084, 2.59, 7.075], [5.626, 4.57, 6.695], [0.207, 4.465, 1.457], [3.458, 5.67, 5.152], [9.688, 1.854, 10.164], [3.343, 9.302, 2.065], [3.169, 3.643, 0.909]], "Sr": [[2.792, 6.534, 8.436], [0.723, 10.212, 3.938], [6.832, 2.552, 1.568]]}}, "structure_relaxed_by_dft": {"cubic_cell_side_angstrom": 10.216, "positions_angstrom": {"Al": [[6.187, 5.324, 3.839], [3.627, 8.675, 5.007], [9.608, 7.686, 8.333], [8.978, 4.311, 4.003], [0.428, 5.526, 6.114], [5.067, 9.102, 9.989], [1.291, 9.696, 9.957], [7.813, 10.176, 8.924], [8.188, 8.126, 3.008], [8.152, 5.93, 0.236], [7.718, 6.843, 5.413], [9.977, 7.508, 1.177], [1.713, 3.711, 3.792], [5.437, 4.51, 9.666], [7.813, 9.338, 6.345], [6.464, 7.368, 8.42]], "N": [[3.914, 4.56, 6.421], [5.756, 2.878, 6.258], [4.387, 3.011, 1.865], [3.193, 2.626, 4.47], [1.786, 4.052, 1.881], [3.348, 1.792, 7.305]], "O": [[7.126, 6.82, 3.706], [8.936, 9.271, 7.795], [9.086, 5.595, 5.307], [9.971, 8.411, 2.651], [10.035, 2.281, 8.641], [5.49, 1.315, 3.458], [5.287, 2.856, 9.114], [0.726, 1.313, 6.417], [0.571, 3.989, 6.889], [10.09, 5.738, 0.359], [5.882, 5.353, 8.131], [6.872, 4.782, 0.408], [4.822, 9.076, 1.51], [1.809, 9.963, 8.329], [0.515, 6.799, 7.318], [9.655, 5.188, 2.661], [9.535, 3.199, 0.87], [2.522, 9.828, 5.766], [8.222, 1.17, 10.101], [8.571, 8.438, 5.008], [7.293, 0.645, 5.174], [8.521, 2.578, 6.498], [4.437, 5.504, 3.881], [2.91, 8.493, 3.42], [4.794, 7.624, 9.029], [2.33, 8.924, 0.879], [7.279, 9.652, 2.895], [5.261, 9.264, 4.796], [3.058, 0.653, 2.599], [6.912, 7.826, 6.761], [0.083, 3.126, 4.149], [6.476, 5.455, 5.657], [1.848, 5.28, 4.843], [0.508, 0.804, 0.544], [6.77, 8.939, 9.471], [2.799, 2.549, 9.905], [7.304, 3.991, 3.527], [0.169, 8.275, 9.834], [3.483, 7.131, 5.85], [7.02, 0.614, 7.489], [8.157, 6.707, 8.849], [3.802, 4.917, 0.012], [4.413, 0.4, 9.441], [8.212, 7.295, 1.314]], "Si": [[6.257, 10.207, 3.978], [7.08, 1.818, 6.381], [2.128, 0.592, 7.002], [4.001, 1.948, 3.076], [3.986, 1.872, 8.974], [3.931, 2.818, 6.034], [10.088, 2.575, 7.055], [5.628, 4.572, 6.704], [0.212, 4.489, 1.443], [3.459, 5.666, 5.151], [9.704, 1.865, 10.152], [3.343, 9.296, 2.08], [3.17, 3.643, 0.909]], "Sr": [[2.862, 6.439, 8.413], [0.781, 0.009, 3.894], [6.834, 2.509, 1.591]]}}, "run_times": ["a learned potential's quench at 7 K/ps in LAMMPS, 4 melts to a run, 4 runs (400 to 401 atoms): 3,538 to 3,648 s each on 4 vCPUs (AMD EPYC).", "a learned potential's quench of 6 small cells in LAMMPS (82 atoms): 167 s on 4 vCPUs (Intel Xeon).", "r²SCAN relaxation, 6 runs (77 to 82 atoms): 30 to 88 s each on 16 vCPUs (AMD EPYC, Intel Xeon).", "r²SCAN single point, 6 runs (77 to 82 atoms): 5 to 8 s each on 16 vCPUs (AMD EPYC).", "HSE06 single point, 6 runs (77 to 82 atoms): 14 to 32 s each on 16 vCPUs (AMD EPYC, Intel Xeon)."]}